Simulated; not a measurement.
{"formula": "Pt3InB", "space_group": "R-3m", "property": "orbital make-up of the electronic states", "method": {"name": "r²SCAN, with Löwdin's projections of the states", "program": "our DFT code", "known_error": "In our tests on 61 crystals, our DFT code and VASP agreed within 0.05 eV on a centre and 1 point on a share nine times in ten, but another choice of orbitals often changes a share by 10 to 60% of itself, and typically moves a centre by 0.1 eV, or by 0.3 for an early metal's d and 0.7 for a metal's p."}, "notes": ["Our DFT code projects the states on free atoms' orbitals, made orthogonal by Löwdin's method, and our own script averages over energy, so counts and shares are approximate.", "A shell's centre is the mean energy of the middle 80% of its filled states, over all its element's atoms, and its marks are the means around their 10% and 90% points. Its count includes its share of the bonds, so a formally empty shell has one too.", "Energies are from the Fermi level, and states are counted down to −12 eV, or −17 for In 5s, In 5p and B 2p. A shell may have gaps between its marks, so its centre is a mean and needn't be a level. Weight in a distant band can pull a mark far out, and the centre too.", "Densities of states are of both spins, and are converged to about 5%, except beside narrow peaks and in dips. Those at the Fermi level are averaged over about 0.1 eV, so beside a steep edge they take in its tail.", "The rest of the states lies in shells that aren't named, such as most elements' outer s, or in no orbital, as between the atoms. Most metals' empty p shells aren't projected on, so their neighbours' counts and shares take in part of that weight.", "These states are calculated without spin–orbit coupling, which would split In 5p and Pt 5d."], "structure": {"cell": {"a": 5.508, "c": 18.316}, "sites": [["Pt", "18h", 0.1668, 0.8332, 0.4143], ["In", "6c", 0, 0, 0.1192], ["B", "6c", 0, 0, 0.3321]], "relaxed_in": "r²SCAN", "starting_structure": "a guess, made by putting other elements into another crystal's structure, and relaxing or resizing it with learned potentials"}, "values": {"filled_shells": {"Pt 5d": {"electrons_per_atom": 8.9, "centre_eV": -3.84, "lower_mark_eV": -6.5, "upper_mark_eV": -1.7}, "In 5s": {"electrons_per_atom": 1.2, "centre_eV": -6.12, "lower_mark_eV": -8.5, "upper_mark_eV": -1.0}, "In 5p": {"electrons_per_atom": 2.0, "centre_eV": -4.2, "lower_mark_eV": -7.8, "upper_mark_eV": -1.0}, "B 2p": {"electrons_per_atom": 2.4, "centre_eV": -5.62, "lower_mark_eV": -7.9, "upper_mark_eV": -1.8}}, "states_at_the_fermi_level_per_eV_per_atom": 0.25, "mean_states_per_eV_per_atom_in_ranges_from_the_fermi_level": {"−1.5 to 0 eV": 0.37, "−0.3 to 0 eV": 0.23, "0 to 0.3 eV": 0.28, "0 to 1.5 eV": 0.32}, "shares_at_the_fermi_level_percent": {"Pt 5d": 42, "In 5p": 20, "B 2p": 12, "In 5s": 10, "the rest": 16}, "states_at_the_fermi_level_per_eV_per_atom_of_its_element": {"Pt 5d": 0.18, "In 5s": 0.12, "In 5p": 0.24, "B 2p": 0.15}}, "ground_state": {"method": "r²SCAN", "program": "our DFT code", "energy_above_hull_meV_per_atom": 0, "magnetic_order": "none"}, "notes_on_the_results": {"notes": ["Within 1.5 eV of the Fermi level the density of states, per eV and atom and averaged over about 0.1 eV, is highest (0.68) at the lower end of that range. Within 1.5 eV of the Fermi level it is lowest (0.22) at −0.15 eV."]}, "run_times": {"this_property": ["Our DFT code, r²SCAN single point with density of states (10 atoms, 8×8×8 k-mesh, 14×14×14 k-mesh for the density of states): 20 s on 16 vCPUs (AMD EPYC)."]}}